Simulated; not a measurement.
{"formula": "Ca8Si11", "space_group": "Imm2", "property": "plasma frequency and Fermi velocity", "method": {"name": "r²SCAN", "program": "The DFT code and BoltzTraP2 26.3.1", "known_error": "In our tests on 28 metals, its plasma frequencies missed the measured ones by 13% in the median and were mostly too high, most of all in the magnets Fe and FeSn, at 1.7 and 2.6 times the measured."}, "notes": ["BoltzTraP2 interpolated the bands from 1610 irreducible k-points. The sums over the Fermi surface are at 300 K, without spin–orbit coupling. The plasma frequency is Drude's, unscreened. All electrons are taken to have one mean free path λ, which isn't calculated. Correlations that make electrons heavier are left out."], "values": {"plasma_frequency_eV": 2.09, "rms_fermi_velocity_1e5_m_per_s": 3.01, "resistivity_times_mean_free_path_1e-16_ohm_m2": 37.0, "lowest_plasma_frequency_eV": 1.24, "highest_plasma_frequency_eV": 2.56, "resistivity_times_mean_free_path_along_best_axis_1e-16_ohm_m2": 26.3, "resistivity_times_mean_free_path_along_worst_axis_1e-16_ohm_m2": 89.8}, "structure": {"cell": {"a": 4.434, "b": 7.831, "c": 24.488}, "sites": [["Ca", "2a", 0, 0, 0], ["Ca", "2a", 0, 0, 0.2706], ["Ca", "2b", 0, 0.5, 0.0021], ["Ca", "2b", 0, 0.5, 0.2737], ["Ca", "4d", 0, 0.249, 0.1426], ["Ca", "4d", 0, 0.2495, 0.8693], ["Si", "2a", 0, 0, 0.3984], ["Si", "2a", 0, 0, 0.5904], ["Si", "2a", 0, 0, 0.687], ["Si", "2b", 0, 0.5, 0.4024], ["Si", "2b", 0, 0.5, 0.6819], ["Si", "4d", 0, 0.2455, 0.4569], ["Si", "4d", 0, 0.2524, 0.7423], ["Si", "4d", 0, 0.277, 0.5533]], "relaxed_in": "r²SCAN", "starting_structure": "a guess, made by putting other elements into another crystal's structure, and relaxing or resizing it with learned potentials"}, "ground_state": {"method": "r²SCAN", "program": "dft", "energy_above_hull_meV_per_atom": 33, "magnetic_order": "none"}, "notes_on_the_results": {"notes": ["The plasma frequency is 2.56 eV along a, 2.25 along b and 1.24 along c, with a root mean square of 2.09. On their own k-mesh, these sums have 0.41 states per eV and atom at the Fermi level.", "The resistivity times λ is 26.3 × 10⁻¹⁶ Ω m² along a, 31.3 along b and 89.8 along c, with a harmonic mean of 37.0."]}, "run_times": {"this_property": ["r²SCAN single point with band energies, 10 runs (19 atoms, 135 k-points): from 24 s (bands at 48 k-points) to 81 s (bands at 805 k-points) on 16 vCPUs (AMD EPYC), summing to 8.4 min.", "BoltzTraP2, band interpolation and Boltzmann transport, 5 runs (19 atoms, 8 bands): from 2 s (48 irreducible k-points) to 15 s (1,610 irreducible k-points) on 4 vCPUs (AMD EPYC), summing to 25 s.", "Together these used 2.3 vCPU-hours."]}}